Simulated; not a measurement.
{"material": "P3₂21 SiO₂(01-11) on Fm-3m GeTe(110)", "family": "junctions of semiconductors and insulators", "design": {"substrate": "GeTe Fm-3m", "film": "SiO2", "fit": 1}, "method": "One abrupt interface between two stoichiometric slabs in vacuum, at 0 K, with the film strained to the substrate. Indices are on the axes of each space group's standard setting. Each crystal was relaxed beforehand in r²SCAN+rVV10 in VASP. The learned potential PET-MAD ranked its faces and endings, and with D3 chose the arrangement, and but for magnetic metals and some other magnets set the film's thinning and inner displacements and each slab's far face, which DFT holds as they are. r²SCAN+rVV10 in our DFT code (PAW, 480 eV, dipole correction) relaxed up to 6 Å on each side of the interface, and the same atoms of each slab alone, for up to three pairs of endings. The values are those of the pair with the highest work of separation less the cost of its two cuts, which is the potential's less what the bare slabs gain in DFT. That pair's bare film is then compared, by its shape, with a table, made once beforehand, of the substrates that this library's calculations relaxed for the same cut of its face. Here the most like of them lies clearly above the lowest in a cell that tiles this one, of those with no more paired anions. So the film is also started from that lowest slab, strained to fit, and relaxed and run in the same way as the search's. It ends 0.34 J/m² lower, so the work of separation, the film's bare levels and the dipole are that film's. The field that carries the film's band edges to the interface in the joined cell is still fitted with the search's own film. Band edges are those of the unstrained bulk crystals in HSE06, plus any spin–orbit shift, lined up by the atoms' potentials in each slab's middle, and followed to the interface along any field there. The spin–orbit shifts of GeTe are HSE06's own, on that build. They're how far the whole zone's edges move, against the mean potential, when the coupling is turned on.", "check_against_measurements": {"summary": "The valence offsets were compared with published measurements on 103 pairs, whatever face was measured, and the conduction offsets on 40, many of them derived from measured gaps. They were 0.91 and 0.93 eV off (root mean square). Half of the valence offsets were within 0.38 eV, but 19 missed by over 1 eV, and the worst by 3.9 eV. Sorted afterwards, those with a face that is said to be made neutral by a partly filled plane, or with a warning of a field, did no better than predicting no change, and those with a gap of over 6 eV were about 1.2 eV off. The work and the dipole are unchecked. About a fifth of the library was added after this comparison: most of its magnets, ordered alloys and semimetals, every crystal of over 24 atoms, and those with Pr, Nd or a noble gas.", "properties": {"valence offset": {"bar": "missed, with a mean error in a change of 0.92 eV, against a bar of 0.35 and 1.76 for predicting no change", "least_change_taken_as_resolved": "0.95 eV"}, "conduction offset": {"bar": "missed, with a mean error in a change of 0.70 eV, against a bar of 0.35 and 1.42 for predicting no change", "least_change_taken_as_resolved": "0.95 eV"}}}, "known_limit": "Our DFT code often warns that a k-mesh, which is shifted off Γ, lacks the crystal's symmetry. For 107 bulk crystals with that warning, the HSE06 gaps were within 0.1 eV of VASP's. Its effect on the slabs is untested.", "warnings": ["Nothing tests how far the two crystals would react in time, or whether this interface could be grown. Other faces, endings or oxygen contents can give very different values."], "caution": "Some of these results are doubtful; see the notes after them.", "substrate": {"formula": "GeTe", "space_group": "Fm-3m", "lattice_lengths_A": [5.945, 5.945, 5.945], "face": "(110)", "cells_in_the_ending": 1, "outer_planes_before_relaxing": "GeTe, GeTe at 2.1 Å", "on_the_relaxed_bare_face": "each element's outermost atom lies at a depth of 0.0 Å for Te and 0.3 Å for Ge", "hse06_gap_eV": 0.26, "r2scan_rvv10_gap_without_spin_orbit_coupling_eV": 0.12, "spin_orbit_coupling_included": true, "bare_ionisation_energy_eV": 4.54, "bare_electron_affinity_eV": 4.28}, "film": {"formula": "SiO2", "space_group": "P3_221", "lattice_lengths_A": [4.874, 4.874, 5.383], "face": "(01-11)", "cells_in_the_ending": 1, "outer_planes_before_relaxing": "O, SiO at 0.9 Å, SiO₂ at 1.3 Å, SiO at 1.7 Å", "on_the_relaxed_bare_face": "each element's outermost atom lies at a depth of 0.0 Å for O and 0.9 Å for Si", "note": "The lattice lengths are the unstrained crystal's, and the bare levels the strained film's.", "hse06_gap_eV": 7.86, "r2scan_rvv10_gap_without_spin_orbit_coupling_eV": 6.59, "spin_orbit_coupling_included": false, "bare_ionisation_energy_eV": 9.22, "bare_electron_affinity_eV": 1.35}, "fit": "3 cells of SiO₂(01-11) on 4 of GeTe(110), with [11-2-3] along [1-1-2], in 100.0 Å² and 250 atoms; the film is strained by +0.4% and −0.4% in the plane and +0.1% along its normal", "values": {"valence_offset_eV": null, "conduction_offset_eV": null, "work_of_separation_J_per_m2": null, "shortest_distance_across_A": 1.85, "interface_dipole_eV": null, "alignment": null}, "standard_errors": {"valence_offset_eV": null, "conduction_offset_eV": null, "interface_dipole_eV": null}, "definitions": {"valence_offset_eV": "The film's valence edge less the substrate's.", "conduction_offset_eV": "The film's conduction edge less the substrate's.", "work_of_separation_J_per_m2": "The energy to part the interface into two relaxed slabs, with the film still strained.", "shortest_distance_across_A": "The shortest distance between an atom of the substrate and one of the film.", "interface_dipole_eV": "How far joining raises the film's levels against the substrate's, from where a common vacuum level puts them.", "standard_errors": "Rough allowances for tied endings, a field in a slab, charge in r²SCAN's bands or a semimetal's gap on the k-mesh. They aren't statistical, and leave out the method's own error."}, "search": ["GeTe ends, before relaxing and in one cell of its face, in GeTe, GeTe at 2.1 Å", "SiO₂ ends, before relaxing and in one cell of its face, in O, SiO at 0.9 Å, SiO₂ at 1.3 Å, SiO at 1.7 Å", "SiO₂ is chiral, and the search may have laid it in either hand"], "other_endings": [], "bonding": "shortest distance across 1.85 Å (O–Ge, the film's atom first); contacts within 1.17 times their covalent radii and 0.7 Å of both atoms' shortest: O–Ge 2.0 per nm² at 1.85–1.86 Å, O–Te 1.0 per nm² at 2.04 Å, Si–Ge 1.0 per nm² at 2.49 Å, Si–Te 1.0 per nm² at 2.53 Å", "structure": {"cell_A": [[4.204, 5.945, 0.0], [-12.611, 5.945, 0.0], [0.0, 0.0, 56.0]], "symbols": "Ge Te Ge Te Ge Te Ge Te Ge Te Ge Te Ge Te Ge Te Ge Te Ge Te Ge Te Ge Te Ge Te Ge Te Ge Te Ge Te Ge Te Ge Te Ge Te Ge Te Ge Te Ge Te Ge Te Ge Te Ge Te Ge Te Ge Te Ge Te Ge Te Ge Te Ge Te Ge Te Ge Te Ge Te Ge Te Ge Te Ge Te Ge Te Ge Te Ge Te Ge Te Ge Te Ge Te Ge Te O Si O O Si O O Si O O Si O O Si O O Si O O Si O O Si O O Si O O Si O O Si O O Si O O Si O O Si O O Si O O Si O O Si O O Si O O Si O O Si O O Si O O Si O O Si O O Si O O Si O O Si O O Si O O Si O O Si O O Si O O Si O O Si O O Si O O Si O O Si O O Si O O Si O O Si O O Si O O Si O O Si O O Si O O Si O O Si O O Si O O Si O O Si O O Si O O Si O O Si O O Si O O Si O O Si O O Si O", "substrate_atoms": 88, "positions_from_the_learned_potential_A": [[-8.4, 6.12, 7.34], [-8.4, 8.83, 7.04], [-6.3, 8.98, 8.93], [-6.3, 5.88, 9.17], [-8.41, 6.14, 11.46], [-8.41, 8.86, 11.37], [-6.31, 8.92, 13.41], [-6.31, 5.94, 13.41], [-8.41, 5.94, 15.51], [-8.41, 8.92, 15.51], [-6.31, 8.92, 17.61], [-6.31, 5.94, 17.61], [-8.41, 5.94, 19.71], [-8.41, 8.92, 19.71], [-6.31, 8.92, 21.82], [-6.31, 5.94, 21.82], [-8.36, 5.82, 23.87], [-8.45, 8.96, 23.84], [-6.1, 8.66, 26.07], [-6.27, 5.91, 26.02], [-8.68, 5.48, 28.36], [-8.26, 8.94, 28.14], [-4.2, 6.12, 7.34], [-4.2, 8.83, 7.04], [-6.3, 3.04, 8.93], [-2.1, 5.88, 9.17], [-4.2, 6.14, 11.46], [-4.2, 8.86, 11.37], [-6.31, 2.97, 13.41], [-2.1, 5.94, 13.41], [-4.2, 5.94, 15.51], [-4.2, 8.92, 15.51], [-2.1, 8.92, 17.61], [-2.1, 5.94, 17.61], [-4.2, 5.94, 19.71], [-4.2, 8.92, 19.71], [-2.1, 8.92, 21.82], [-2.1, 5.94, 21.82], [-4.22, 5.8, 24.1], [-4.3, 8.94, 23.86], [-2.12, 8.74, 26.02], [-2.17, 5.95, 25.98], [-4.91, 5.48, 28.65], [-4.14, 8.8, 27.95], [0.0, 0.17, 7.34], [0.0, 2.89, 7.04], [2.11, 3.04, 8.93], [-10.51, 5.88, 9.17], [0.0, 0.19, 11.46], [-0.0, 2.92, 11.37], [-10.51, 8.92, 13.41], [-10.51, 5.94, 13.41], [0.0, 0.0, 15.51], [0.0, 2.97, 15.51], [2.1, 2.97, 17.61], [-10.51, 5.94, 17.61], [0.0, 0.0, 19.71], [0.0, 2.97, 19.71], [2.1, 2.97, 21.82], [-10.51, 5.94, 21.82], [4.02, 5.8, 23.95], [0.01, 3.02, 23.84], [-10.43, 8.77, 26.42], [-10.55, 5.93, 26.35], [4.08, 5.91, 28.03], [0.02, 3.13, 28.27], [0.0, 6.12, 7.34], [-4.2, 2.89, 7.04], [-2.1, 3.04, 8.93], [2.1, 5.88, 9.17], [0.0, 6.14, 11.46], [-4.2, 2.92, 11.37], [-2.1, 2.97, 13.41], [2.1, 5.94, 13.41], [0.0, 5.94, 15.51], [-4.2, 2.97, 15.51], [-2.1, 2.97, 17.61], [2.1, 5.94, 17.61], [0.0, 5.94, 19.71], [-4.2, 2.97, 19.71], [-2.1, 2.97, 21.82], [2.1, 5.94, 21.82], [-0.2, 5.77, 23.97], [-4.13, 3.02, 23.86], [-2.18, 2.82, 25.99], [2.12, 5.97, 26.06], [-0.79, 6.42, 28.89], [-4.26, 2.89, 27.85], [2.44, 4.62, 48.96], [-1.72, 1.98, 46.99], [-10.8, 7.99, 48.15], [-1.4, 3.36, 47.69], [2.38, 3.57, 47.84], [-0.51, 1.0, 47.14], [1.06, 7.26, 47.06], [-11.5, 6.88, 47.27], [1.48, 3.97, 46.48], [-11.02, 6.97, 45.71], [1.79, 4.2, 44.95], [-1.69, 2.42, 45.04], [2.27, 5.74, 44.66], [-1.06, 3.96, 44.52], [-9.65, 9.24, 44.32], [0.47, 3.78, 44.09], [-2.48, 1.19, 44.1], [-11.67, 6.52, 43.26], [-2.19, 1.33, 42.52], [-11.47, 6.69, 41.67], [1.83, 4.87, 41.52], [-10.99, 8.2, 41.35], [2.35, 6.37, 41.23], [-0.54, 3.7, 41.11], [-0.26, 0.41, 40.95], [1.05, 3.66, 40.79], [1.61, 6.99, 39.94], [1.28, 3.79, 39.2], [-2.4, 1.22, 38.34], [-11.52, 7.32, 38.19], [-1.92, 2.73, 38.02], [1.61, 2.88, 37.91], [2.93, 6.16, 37.79], [0.4, 6.83, 37.62], [-12.3, 6.11, 37.47], [0.88, 3.5, 36.61], [-12.06, 6.24, 35.87], [1.08, 3.65, 35.02], [-2.39, 1.8, 34.89], [1.57, 5.15, 34.68], [-1.91, 3.31, 34.62], [-10.41, 8.59, 34.45], [-0.33, 3.34, 34.29], [1.0, 6.56, 34.15], [-12.45, 5.91, 33.26], [1.2, 6.67, 32.55], [-12.3, 6.12, 31.68], [1.08, 4.27, 31.42], [0.76, 1.7, 31.38], [1.5, 5.83, 31.21], [-1.38, 3.26, 31.19], [3.1, 5.84, 30.94], [0.18, 3.09, 30.81], [0.71, 6.45, 29.96], [-4.57, 2.64, 48.96], [-4.53, 5.94, 46.99], [-0.99, 6.0, 48.15], [-4.2, 7.33, 47.69], [-0.42, 7.53, 47.84], [-3.31, 4.96, 47.14], [-5.94, 5.28, 47.06], [-1.69, 4.9, 47.27], [-1.33, 7.93, 46.48], [-1.21, 4.99, 45.71], [-1.01, 8.17, 44.95], [-4.5, 6.38, 45.04], [-4.73, 3.76, 44.66], [-3.86, 7.92, 44.52], [0.16, 7.26, 44.32], [-2.33, 7.75, 44.09], [-5.28, 5.15, 44.1], [-1.86, 4.54, 43.26], [-4.99, 5.29, 42.52], [-1.66, 4.71, 41.67], [-5.18, 2.89, 41.52], [-1.18, 6.22, 41.35], [-4.66, 4.39, 41.23], [-3.34, 7.67, 41.11], [-3.07, 4.38, 40.95], [-1.75, 7.62, 40.79], [-5.39, 5.01, 39.94], [-1.52, 7.75, 39.2], [-5.2, 5.18, 38.34], [-1.71, 5.34, 38.19], [-4.72, 6.69, 38.02], [-1.19, 6.85, 37.91], [-4.07, 4.18, 37.79], [-6.6, 4.85, 37.62], [-2.49, 4.13, 37.47], [-1.92, 7.46, 36.61], [-2.26, 4.26, 35.87], [-1.71, 7.65, 35.02], [-5.25, 5.84, 34.85], [-5.44, 3.21, 34.67], [-4.7, 7.34, 34.57], [-0.58, 6.64, 34.49], [-3.11, 7.31, 34.3], [-6.04, 4.62, 34.15], [-2.73, 3.9, 33.36], [-5.86, 4.81, 32.55], [-2.48, 4.26, 31.83], [-1.76, 8.44, 31.37], [-1.97, 5.79, 31.71], [-5.48, 4.03, 31.21], [-4.05, 7.2, 31.01], [-3.86, 4.05, 31.01], [-2.42, 7.07, 30.8], [-6.09, 4.78, 29.9], [-7.37, 6.6, 48.96], [-7.33, 9.9, 46.99], [-8.0, 4.02, 48.15], [-11.2, 5.35, 47.69], [-7.43, 5.55, 47.84], [-6.11, 8.92, 47.14], [-8.74, 9.24, 47.06], [-4.49, 8.86, 47.27], [-8.33, 5.95, 46.48], [-4.02, 8.95, 45.71], [-8.01, 6.18, 44.95], [-7.3, 10.34, 45.04], [-7.54, 7.72, 44.66], [-10.87, 5.94, 44.52], [-6.84, 5.28, 44.32], [-9.33, 5.76, 44.09], [-8.08, 9.11, 44.1], [-4.66, 8.5, 43.26], [-7.8, 9.26, 42.52], [-4.47, 8.67, 41.67], [-7.98, 6.85, 41.52], [-8.19, 4.24, 41.35], [-7.46, 8.35, 41.23], [-10.34, 5.68, 41.11], [-5.87, 8.34, 40.95], [-8.76, 5.64, 40.79], [-8.2, 8.97, 39.94], [-8.53, 5.77, 39.2], [-8.0, 9.15, 38.34], [-4.51, 9.3, 38.19], [-7.52, 10.66, 38.02], [-8.19, 4.86, 37.91], [-6.87, 8.14, 37.79], [-9.4, 8.81, 37.62], [-5.29, 8.09, 37.47], [-8.93, 5.48, 36.61], [-5.06, 8.22, 35.87], [-8.74, 5.65, 35.02], [-8.05, 9.77, 34.89], [-8.24, 7.15, 34.68], [-7.52, 11.27, 34.59], [-7.61, 4.63, 34.49], [-10.14, 5.32, 34.3], [-8.82, 8.56, 34.15], [-5.36, 7.97, 33.23], [-8.54, 8.72, 32.56], [-5.21, 8.17, 31.64], [-8.79, 6.36, 31.48], [-4.79, 9.7, 31.3], [-8.23, 7.86, 31.23], [-6.96, 11.12, 31.02], [-6.63, 7.82, 30.94], [-9.56, 5.16, 30.7], [-9.02, 8.55, 29.98]], "relaxed_positions_A": [[-8.4, 6.12, 7.34], [-8.4, 8.83, 7.04], [-6.3, 8.98, 8.93], [-6.3, 5.88, 9.17], [-8.41, 6.14, 11.46], [-8.41, 8.86, 11.37], [-6.31, 8.92, 13.41], [-6.31, 5.94, 13.41], [-8.41, 5.94, 15.51], [-8.41, 8.92, 15.51], [-6.31, 8.92, 17.61], [-6.31, 5.94, 17.61], [-8.41, 5.94, 19.71], [-8.41, 8.92, 19.71], [-6.31, 8.92, 21.82], [-6.31, 5.94, 21.82], [-8.38, 5.86, 23.8], [-8.45, 8.91, 23.85], [-6.04, 8.63, 26.07], [-6.26, 5.87, 26.02], [-8.68, 5.48, 28.34], [-8.22, 8.93, 28.09], [-4.2, 6.12, 7.34], [-4.2, 8.83, 7.04], [-6.3, 3.04, 8.93], [-2.1, 5.88, 9.17], [-4.2, 6.14, 11.46], [-4.2, 8.86, 11.37], [-6.31, 2.97, 13.41], [-2.1, 5.94, 13.41], [-4.2, 5.94, 15.51], [-4.2, 8.92, 15.51], [-2.1, 8.92, 17.61], [-2.1, 5.94, 17.61], [-4.2, 5.94, 19.71], [-4.2, 8.92, 19.71], [-2.1, 8.92, 21.82], [-2.1, 5.94, 21.82], [-4.19, 5.79, 24.11], [-4.27, 8.93, 23.84], [-2.13, 8.7, 26.02], [-2.15, 5.89, 25.99], [-4.9, 5.42, 28.59], [-4.12, 8.77, 27.97], [0.0, 0.17, 7.34], [0.0, 2.89, 7.04], [2.11, 3.04, 8.93], [-10.51, 5.88, 9.17], [0.0, 0.19, 11.46], [-0.0, 2.92, 11.37], [-10.51, 8.92, 13.41], [-10.51, 5.94, 13.41], [0.0, 0.0, 15.51], [0.0, 2.97, 15.51], [2.1, 2.97, 17.61], [-10.51, 5.94, 17.61], [0.0, 0.0, 19.71], [0.0, 2.97, 19.71], [2.1, 2.97, 21.82], [-10.51, 5.94, 21.82], [3.99, 5.8, 23.92], [0.02, 2.97, 23.84], [-10.4, 8.74, 26.38], [-10.55, 5.9, 26.35], [4.08, 5.88, 28.0], [0.1, 3.17, 28.26], [0.0, 6.12, 7.34], [-4.2, 2.89, 7.04], [-2.1, 3.04, 8.93], [2.1, 5.88, 9.17], [0.0, 6.14, 11.46], [-4.2, 2.92, 11.37], [-2.1, 2.97, 13.41], [2.1, 5.94, 13.41], [0.0, 5.94, 15.51], [-4.2, 2.97, 15.51], [-2.1, 2.97, 17.61], [2.1, 5.94, 17.61], [0.0, 5.94, 19.71], [-4.2, 2.97, 19.71], [-2.1, 2.97, 21.82], [2.1, 5.94, 21.82], [-0.19, 5.76, 23.95], [-4.15, 2.98, 23.85], [-2.17, 2.78, 25.94], [2.11, 5.92, 26.03], [-0.83, 6.4, 28.9], [-4.25, 2.83, 27.82], [2.45, 4.62, 48.93], [-1.72, 1.98, 46.97], [-10.8, 7.99, 48.13], [-1.39, 3.37, 47.67], [2.38, 3.58, 47.82], [-0.5, 1.0, 47.12], [1.07, 7.27, 47.04], [-11.5, 6.89, 47.25], [1.48, 3.98, 46.46], [-11.02, 6.97, 45.69], [1.8, 4.21, 44.93], [-1.69, 2.42, 45.02], [2.28, 5.75, 44.64], [-1.06, 3.96, 44.5], [-9.64, 9.25, 44.3], [0.48, 3.79, 44.07], [-2.47, 1.19, 44.08], [-11.66, 6.52, 43.24], [-2.19, 1.34, 42.5], [-11.47, 6.7, 41.64], [1.83, 4.87, 41.49], [-10.99, 8.21, 41.33], [2.35, 6.38, 41.21], [-0.53, 3.71, 41.09], [-0.26, 0.42, 40.92], [1.05, 3.66, 40.77], [1.62, 7.0, 39.91], [1.29, 3.79, 39.17], [-2.39, 1.23, 38.32], [-11.51, 7.33, 38.17], [-1.91, 2.73, 38.0], [1.62, 2.89, 37.88], [2.94, 6.16, 37.76], [0.41, 6.84, 37.6], [-12.29, 6.12, 37.45], [0.88, 3.51, 36.59], [-12.06, 6.25, 35.85], [1.09, 3.66, 34.99], [-2.39, 1.81, 34.9], [1.58, 5.16, 34.69], [-1.91, 3.32, 34.59], [-10.39, 8.59, 34.44], [-0.32, 3.34, 34.28], [1.01, 6.57, 34.14], [-12.46, 5.92, 33.24], [1.22, 6.69, 32.56], [-12.3, 6.15, 31.65], [1.08, 4.3, 31.44], [0.78, 1.73, 31.38], [1.49, 5.86, 31.19], [-1.35, 3.28, 31.18], [3.09, 5.88, 30.93], [0.21, 3.11, 30.78], [0.68, 6.48, 29.98], [-4.56, 2.64, 48.93], [-4.52, 5.95, 46.97], [-0.99, 6.01, 48.13], [-4.19, 7.33, 47.67], [-0.42, 7.54, 47.82], [-3.3, 4.96, 47.12], [-5.94, 5.29, 47.04], [-1.69, 4.91, 47.25], [-1.32, 7.94, 46.46], [-1.21, 4.99, 45.69], [-1.0, 8.17, 44.93], [-4.49, 6.39, 45.02], [-4.73, 3.76, 44.64], [-3.86, 7.92, 44.5], [0.17, 7.26, 44.3], [-2.32, 7.75, 44.07], [-5.27, 5.15, 44.08], [-1.85, 4.54, 43.24], [-4.99, 5.3, 42.5], [-1.66, 4.72, 41.64], [-5.17, 2.89, 41.49], [-1.18, 6.23, 41.33], [-4.65, 4.4, 41.21], [-3.33, 7.67, 41.09], [-3.06, 4.38, 40.92], [-1.75, 7.63, 40.77], [-5.39, 5.01, 39.91], [-1.52, 7.75, 39.17], [-5.19, 5.19, 38.32], [-1.7, 5.35, 38.17], [-4.71, 6.7, 38.0], [-1.18, 6.85, 37.88], [-4.07, 4.18, 37.76], [-6.6, 4.85, 37.6], [-2.48, 4.14, 37.45], [-1.92, 7.47, 36.59], [-2.25, 4.26, 35.85], [-1.71, 7.65, 34.99], [-5.24, 5.84, 34.86], [-5.44, 3.22, 34.65], [-4.7, 7.34, 34.54], [-0.57, 6.64, 34.49], [-3.11, 7.3, 34.29], [-6.02, 4.63, 34.13], [-2.73, 3.9, 33.34], [-5.83, 4.85, 32.54], [-2.47, 4.27, 31.8], [-1.75, 8.46, 31.43], [-1.96, 5.81, 31.71], [-5.46, 4.04, 31.19], [-4.03, 7.22, 31.02], [-3.84, 4.06, 30.99], [-2.4, 7.1, 30.8], [-6.08, 4.77, 29.88], [-7.36, 6.61, 48.93], [-7.32, 9.91, 46.97], [-7.99, 4.03, 48.13], [-11.2, 5.35, 47.67], [-7.42, 5.56, 47.82], [-6.11, 8.93, 47.12], [-8.74, 9.25, 47.04], [-4.49, 8.87, 47.25], [-8.33, 5.96, 46.46], [-4.01, 8.96, 45.69], [-8.01, 6.19, 44.93], [-7.29, 10.35, 45.02], [-7.53, 7.73, 44.64], [-10.86, 5.94, 44.5], [-6.84, 5.28, 44.3], [-9.33, 5.77, 44.07], [-8.08, 9.12, 44.08], [-4.66, 8.51, 43.24], [-7.79, 9.26, 42.5], [-4.46, 8.68, 41.64], [-7.98, 6.86, 41.49], [-8.18, 4.24, 41.33], [-7.46, 8.36, 41.21], [-10.34, 5.69, 41.09], [-5.86, 8.34, 40.92], [-8.76, 5.64, 40.77], [-8.19, 8.98, 39.91], [-8.52, 5.77, 39.17], [-8.0, 9.15, 38.32], [-4.51, 9.31, 38.17], [-7.52, 10.66, 38.0], [-8.19, 4.87, 37.88], [-6.87, 8.14, 37.76], [-9.4, 8.82, 37.6], [-5.28, 8.1, 37.45], [-8.92, 5.49, 36.59], [-5.05, 8.23, 35.85], [-8.73, 5.66, 34.99], [-8.05, 9.78, 34.87], [-8.24, 7.16, 34.67], [-7.52, 11.28, 34.55], [-7.6, 4.63, 34.47], [-10.14, 5.32, 34.28], [-8.81, 8.56, 34.11], [-5.38, 7.96, 33.22], [-8.54, 8.72, 32.53], [-5.21, 8.18, 31.62], [-8.81, 6.37, 31.45], [-4.8, 9.72, 31.32], [-8.23, 7.87, 31.19], [-6.97, 11.13, 31.0], [-6.62, 7.81, 30.93], [-9.57, 5.16, 30.65], [-8.99, 8.58, 29.94]], "largest_force_eV_per_A": 0.057}, "notes_on_the_results": {"warnings": ["Spin–orbit coupling may close or invert GeTe's gap, so its edges may be out by a few tenths of an eV.", "The slab of SiO₂ carries a field. The values are less sure for that.", "Alone, the slab of SiO₂ has states deep in its gap, as a face that isn't fully reconstructed does. Its bare levels, the dipole and the work may therefore be far from a real surface's, and so may the line-up where the crystals hardly bond.", "The joined cell has next to no gap in r²SCAN, so the offsets depend on how the states there are filled.", "The joined cell has rearranged, moving an atom of Ge in GeTe by 1.2 Å, and another search could end elsewhere.", "Alone, the slab of SiO₂ has rearranged, moving an atom of O by 1.9 Å. Its bare levels are that slab's, and the work is measured against it.", "The joined cell is the search's own, and wasn't started again from the lower bare film, so it may not be the lowest. A lower one would have a higher work, and could have another line-up and dipole.", "The comparison with measurements had each search's own bare slabs and joined cell, so it doesn't test a work that is found this way.", "The comparison with measurements had no search of the whole zone, and took every spin–orbit shift from r²SCAN, so it doesn't test how the edges of GeTe are found here."], "why_null": "Values of valence_offset_eV, conduction_offset_eV, work_of_separation_J_per_m2, interface_dipole_eV and alignment that aren't known to be sound are left out."}, "run_times": ["structure search with the learned potential PET-MAD and D3 (250 atoms): 846 s on 16 vCPUs (AMD EPYC).", "r²SCAN+rVV10 potentials and edges of a bulk crystal in our DFT code, 2 runs (2 to 9 atoms): 3 to 8 s each on 16 vCPUs (AMD EPYC).", "HSE06 band edges of a bulk crystal in our DFT code, 2 runs (2 to 9 atoms): 5 to 16 s each on 16 vCPUs (AMD EPYC).", "r²SCAN+rVV10 relaxation of a slab in our DFT code, 4 runs (88 to 250 atoms): 118 to 862 s each on 16 vCPUs (AMD EPYC, Intel Xeon).", "r²SCAN+rVV10 single point of a slab in our DFT code, 3 runs (88 to 250 atoms): 155 to 1,223 s each on 16 vCPUs (Intel Xeon).", "r²SCAN+rVV10 relaxation of the film that starts from the table's slab in our DFT code (162 atoms): 272 s on 16 vCPUs (Intel Xeon).", "r²SCAN+rVV10 single point of the film that starts from the table's slab in our DFT code (162 atoms): 202 s on 16 vCPUs (Intel Xeon).", "HSE06 band edges of GeTe, at listed points and over the zone, in our DFT code (2 atoms): 10 s on 16 vCPUs (AMD EPYC).", "HSE06 band edges of GeTe over the zone, without and with spin–orbit coupling, each started from r²SCAN, in our DFT code (2 atoms): 27 s on 16 vCPUs (Intel Xeon).", "HSE06 band edges of SiO₂, at listed points and over the zone, in our DFT code (9 atoms): 8 s on 16 vCPUs (AMD EPYC)."]}